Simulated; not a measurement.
{"formula": "EuGa2(SeO3)4", "space_group": "P2/m", "property": "orbital make-up of the electronic states", "method": {"name": "r²SCAN, with Löwdin's projections of the states", "program": "our DFT code", "known_error": "In our tests on 61 crystals, our DFT code and VASP agreed within 0.05 eV on a centre and 1 point on a share nine times in ten, but another choice of orbitals often changes a share by 10 to 60% of itself, and typically moves a centre by 0.1 eV, or by 0.3 for an early metal's d and 0.7 for a metal's p."}, "notes": ["Our DFT code projects the states on free atoms' orbitals, made orthogonal by Löwdin's method, and our own script averages over energy, so counts and shares are approximate.", "A shell's centre is the mean energy of the middle 80% of its filled states, over all its element's atoms, and its marks are the means around their 10% and 90% points. Its count includes its share of the bonds, so a formally empty shell has one too.", "Energies are from the valence-band top, and states are counted down to −12 eV, or −17 for Ga 4s. A shell may have gaps between its marks, so its centre is a mean and needn't be a level. Weight in a distant band can pull a mark far out, and the centre too.", "The shares of the highest filled and the lowest empty state are means over any states that are degenerate with them. Those within 0.3 eV can differ, since a flatter band nearby can outweigh that state.", "The rest of the states lies in shells that aren't named, such as most elements' outer s, or in no orbital, as between the atoms. Most metals' empty p shells aren't projected on, so their neighbours' counts and shares take in part of that weight.", "The d shell of Eu is wide enough to take in part of the neighbours' states, so its weight in the filled states can be too high.", "These states are calculated without spin–orbit coupling, which would split Eu 4f and Se 4p.", "The remaining notes are on the crystal's structure and ground state.", "r²SCAN can make the volume of a compound of divalent Eu 5% too small.", "r²SCAN puts europium's filled 4f states too high, so the real gap may be much wider than r²SCAN's.", "r²SCAN can choose the wrong magnetic order, or give one to a crystal that really has none."], "caution": "Some of these results are doubtful; see the notes after them.", "values": {"filled_shells": {"Eu 5d": {"electrons_per_atom": 0.7, "centre_eV": -6.87, "lower_mark_eV": -9.9, "upper_mark_eV": -4.9}, "Eu 4f": {"electrons_per_atom": 6.9, "centre_eV": -0.14, "lower_mark_eV": -0.2, "upper_mark_eV": -0.1}, "Ga 4s": {"electrons_per_atom": 0.5, "centre_eV": -10.66, "lower_mark_eV": -14.5, "upper_mark_eV": -6.8}, "Ga 4p": {"electrons_per_atom": 0.7, "centre_eV": -8.5, "lower_mark_eV": -10.3, "upper_mark_eV": -5.6}, "Se 4p": {"electrons_per_atom": 2.1, "centre_eV": -8.66, "lower_mark_eV": -10.5, "upper_mark_eV": -5.1}, "O 2p": {"electrons_per_atom": 4.7, "centre_eV": -6.55, "lower_mark_eV": -9.9, "upper_mark_eV": -4.7}}, "shares_within_0.3_eV_of_the_valence_band_top_percent": {"Eu 4f": 98, "Se 4p": 1}, "shares_within_0.3_eV_of_the_conduction_band_bottom_percent": {"Se 4p": 40, "O 2p": 17, "Ga 4s": 16, "Eu 5d": 7, "Eu 4f": 2, "the rest": 18}, "shares_of_the_highest_filled_state_percent": {"Eu 4f": 97, "O 2p": 1, "the rest": 1}, "shares_of_the_lowest_empty_state_percent": {"Se 4p": 39, "Ga 4s": 17, "O 2p": 14, "Eu 5d": 11, "the rest": 18}, "other_spins_edge_below_the_valence_band_top_eV": 4.28, "other_spins_edge_above_the_conduction_band_bottom_eV": 0.09, "top_and_bottom_have_opposite_spins": false}, "structure": {"cell": {"a": 7.021, "b": 5.319, "c": 7.098, "beta": 91.49}, "sites": [["Eu", "1a", 0, 0, 0], ["Ga", "1c", 0, 0, 0.5], ["Ga", "1e", 0.5, 0.5, 0], ["Se", "2m", 0.4139, 0, 0.7785], ["Se", "2n", 0.2081, 0.5, 0.3946], ["O", "2m", 0.2704, 0, 0.5844], ["O", "2n", 0.3983, 0.5, 0.2564], ["O", "4o", 0.0708, 0.2536, 0.3077], ["O", "4o", 0.3176, 0.2373, 0.9131]], "relaxed_in": "r²SCAN", "starting_structure": "a guess, made by putting other elements into another crystal's structure, and relaxing or resizing it with learned potentials"}, "ground_state": {"method": "r²SCAN", "program": "our DFT code", "energy_above_hull_meV_per_atom": 15, "magnetic_order": "ferromagnetic", "kind_of_order_is_decided_in_this_method": false}, "notes_on_the_results": {"notes": ["What a shell has below the lowest energy that is counted, as in the 2s bands of N, O and F, is left out, so its count can be short. That limit may run through a band here, so the marks and centres of Ga 4p and Se 4p may depend on it.", "The remaining notes are on the crystal's structure and ground state.", "The magnetic order is undecided, since the lowest states are too close to rank with confidence.", "The gap depends on the order: in r²SCAN and on the same k-points, another state, with opposed spins and no net moment, has a gap that is 0.06 eV wider."]}, "run_times": {"this_property": ["Our DFT code, r²SCAN single point with density of states (19 atoms, 96 k-points, 704-point k-mesh for the density of states, spin-polarised): 3.2 min on 16 vCPUs (Intel Xeon)."]}}